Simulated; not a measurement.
{"property": "how strain changes a point defect's energies", "host": "hexagonal La2O3", "formula": "La2O3", "defect": "Y on a site of La paired with an interstitial H", "symbol": "Y_La–H_i", "method": "Plane-wave PAW DFT, in a supercell of 120 sites with one k-point away from Γ, Gaussian smearing of 0.01 eV and no symmetry, at 0 K and without vibrations, dispersion or spin–orbit coupling. Each charge starts from its own lowest site, structure and spin, which a search of many sites, rebonded shapes and random moves had found in r²SCAN and HSE06, without strain and with an older build. HSE06 relaxed the atoms to 0.005 eV/Å without strain, and to 0.01 at each strain of the series. DD-r²SCAN and r²SCAN each moved the atoms again, without strain. Each method has its own lattice and elastic constants, and its cutoff's middle is 510 eV in HSE06, 570 eV in DD-r²SCAN and 570 eV in r²SCAN. DD-r²SCAN is a dielectric-dependent global hybrid on r²SCAN, whose 22.5% of exact exchange is the inverse of r²SCAN's optical permittivity. Each relaxed cell was searched for lower electronic states. A strained one starts from the unstrained structure and magnetic order, so another form may come lower under strain. Dipoles come from the stress less the perfect supercell's, averaged over the defect's own symmetry. Charged formation energies have Kumagai and Oba's correction, with r²SCAN's static permittivity and its slope in the strain. Their dipoles take the band edge's own slope, in place of the program's estimated offset.", "known_error": "Against measurements, and as a share of their mean size, HSE06 missed the volumes of 12 dopants in Si, Ge, GaAs and diamond by 20% on average, the pressure shifts of 16 levels in Si, Ge, GaAs and InP by 19%, and the traceless dipoles of 6 defects in Si and diamond by 26%, with every clear sign right. Most of those levels' shifts are largely the band's own. No other host was checked, and so no oxide or nitride.", "definitions": "Strain and stress are positive in tension. The conventional cell's a lies along x and its b in the plane of x and y, and tensors are listed as xx, yy, zz, yz, xz and xy. The elastic dipole is minus the formation energy's slope in the strain, with the atoms' chemical potentials fixed. The relaxation volume is that energy's slope in the pressure, where 1 Å³ is 6.24 meV/GPa. It's the crystal's change of volume at a fixed number of sites. An atom's listed neighbours are only its nearest, and may leave out bonds that are over about a tenth longer. A charged defect's values depend on where its electrons go, and have the Fermi level tied to the valence band's top unless they name the conduction band. Where a strain splits either edge, dipoles and slopes take its mean, while the series takes the highest valence state and the lowest conduction one. In this host two valleys of the valence band's top are nearly level, so its slope is a blend of theirs. Under biaxial strain the crystal is a film on the named plane with a free face, and under uniaxial stress a bar along the named direction with free sides, both by linear elasticity. Slopes are for the printed orientation under each equivalent plane or direction. The series takes at each sign the one that lowers the energy most, as if the defect could turn. The values hold only for the printed form and its copies under the host's symmetry. Any form on an unlike site or along an unlike bond wasn't strained, though it can lie close in energy and have slopes of the other sign.", "notes": ["By the search it can also take the charge -1, at which it wasn't strained.", "At a biaxial strain of -2% in HSE06, the charge +1 may have changed its form, as an atom moved 0.61 Å and its energy is 15 meV lower than the stresses account for."], "host_crystal": {"space_group": "P-3m1", "a_b_c_Å": {"HSE06": [3.919, 3.919, 6.139], "DD-r²SCAN": [3.923, 3.923, 6.111], "r²SCAN": [3.935, 3.935, 6.127]}, "volume_per_atom_Å3": {"HSE06": 16.33, "DD-r²SCAN": 16.29, "r²SCAN": 16.43}, "bulk_modulus_GPa": {"HSE06": 117, "DD-r²SCAN": 121, "r²SCAN": 116}, "elastic_constants_in_HSE06_GPa": {"C11": 215, "C12": 127, "C13": 83, "C14": 35, "C24": -35, "C33": 138, "C44": 63, "C56": 35, "C66": 44}, "band_gap_eV": {"HSE06": 5.28, "DD-r²SCAN": 6.05, "r²SCAN": 4.23}, "gap_under_pressure_meV_per_GPa": {"HSE06": 5.2, "DD-r²SCAN": 3.0, "r²SCAN": 1.8}, "dipole_to_add_per_unit_charge_for_the_conduction_band_in_HSE06_eV": [3.6, 3.6, -1.3, 0.0, 0.0, 0.0]}, "states": [{"charge": 1, "net_spin_μB": 0, "structure_in_HSE06": {"point_group_within_0.1_Å": "1", "in_words": "One Y has 4 O at 2.16 to 2.27 Å, 1 H at 2.41 Å, 1 O at 2.44 Å and 1 O at 2.59 Å, and lies 0.28 Å from a site of La, which in the perfect crystal has 7 neighbours at a mean 2.53 Å. One H lies between the sites, with 1 O at 0.97 Å. The host's other largest moves are O by 0.39 Å.", "nearest_atoms_Å": ["H 0.81 -0.76 0.48", "Y -0.81 0.76 -0.49", "O 1.38 -0.55 1.24", "O -0.44 -1.46 -0.77", "O -2.63 1.75 -1.08", "O 1.23 1.61 -0.97", "O -0.71 0.62 -2.75", "O -0.68 2.64 1.06", "O -2.52 -0.40 1.07"]}, "Bader_charges_and_volumes_in_HSE06": "Y +2.21 e and 13.1 Å³; H +0.53 e and 1.7 Å³; the perfect host's La +2.13 e and 18.6 Å³; the perfect host's O -1.42 e and 14.8 Å³", "elastic_dipole_eV": {"HSE06": [-1.5, 0.6, -0.6, -1.0, -1.0, -2.5], "DD-r²SCAN": [-2.0, -0.1, -1.0, -1.0, -0.9, -2.6], "r²SCAN": [-2.3, -0.3, -0.3, -1.0, -0.9, -2.5]}, "relaxation_volume_Å3": {"HSE06": -0.7, "DD-r²SCAN": -1.4, "r²SCAN": -1.0}, "relaxation_volume_with_the_Fermi_level_at_the_conduction_band_Å3": {"HSE06": 0.1, "DD-r²SCAN": -0.9, "r²SCAN": -0.7}, "slopes_of_the_formation_energy": {"meV_per_%_of_biaxial_strain": {"(0 0 1)": {"HSE06": 2, "DD-r²SCAN": 8, "r²SCAN": 22}}, "meV_per_%_of_strain_under_uniaxial_stress": {"[1 0 0]": {"HSE06": 8, "DD-r²SCAN": 10, "r²SCAN": 13}, "[1 1 0]": {"HSE06": 24, "DD-r²SCAN": 28, "r²SCAN": 29}, "[0 1 0]": {"HSE06": -31, "DD-r²SCAN": -33, "r²SCAN": -29}}}}], "agreement_of_the_methods": "Each of the defect's volumes and slopes has 3 methods. Of the 6 that aren't close to zero, they differ on the sign of 1 (the volume of the charge +1 at the conduction band), and their range is a median 41% of the largest size. With r²SCAN in a supercell of 240 sites with its own shape and k-point, the relaxation volume of the charge +1 is -1.0 Å³ against -1.0, which differs by 0% of the host's volume per atom. Its dipole's components change by up to 0.1 eV and its principal values by 0.2, of at most 4.5.", "series_in_HSE06": {"hydrostatic_pressure": {"volume_change_%": [-1.5, 0.0, 1.5], "pressure_GPa": [1.81, 0.0, -1.7], "band_gap_eV": [5.284, 5.28, 5.272], "charge_+1": {"change_in_formation_energy_meV": [-8, 0, 1], "the_same_at_the_conduction_band_meV": [-4, 0, -7], "mean_distance_from_Y_to_its_4_nearest_O_Å": [2.233, 2.24, 2.25], "mean_distance_from_H_to_its_1_nearest_O_Å": [0.974, 0.973, 0.972]}}, "biaxial_strain_on_(0 0 1)": {"strain_%": [-2.0, -1.0, 0.0, 1.0, 2.0], "stress_GPa": [-5.24, -2.52, 0.0, 2.3, 4.39], "volume_change_per_unit_strain": 0.79, "band_gap_eV": [5.377, 5.353, 5.28, 5.163, 5.05], "rise_of_the_valence_top_beyond_its_mean_slope_meV": [62, 15, 0, 29, 56], "charge_+1": {"change_in_formation_energy_meV": [1, 6, 0, 22, 21], "the_same_at_the_conduction_band_meV": [98, 79, 0, -95, -209], "mean_distance_from_Y_to_its_4_nearest_O_Å": [2.194, 2.214, 2.24, 2.26, 2.279], "mean_distance_from_H_to_its_1_nearest_O_Å": [0.988, 0.977, 0.973, 0.972, 0.971]}}, "uniaxial_stress_along_[1 0 0]_unless_another_is_named": {"strain_%": [-1.0, 0.0, 1.0], "stress_GPa": [-0.83, 0.0, 0.81], "volume_change_per_unit_strain": 0.13, "band_gap_eV": [5.257, 5.28, 5.249], "rise_of_the_valence_top_beyond_its_mean_slope_meV": [35, 0, 14], "charge_+1": {"direction": ["[1 1 0]", null, "[0 1 0]"], "change_in_formation_energy_meV": [10, 0, -17], "the_same_at_the_conduction_band_meV": [-12, 0, -48], "mean_distance_from_Y_to_its_4_nearest_O_Å": [2.239, 2.24, 2.245], "mean_distance_from_H_to_its_1_nearest_O_Å": [0.973, 0.973, 0.974]}}}, "run_times": ["HSE06 relaxation and search for lower states of the perfect supercell, in the DFT code (120 atoms): 48 s on one H200.", "HSE06 relaxation and search for lower states, in the DFT code, 2 runs (121 atoms): 33 to 38 s each on one H100.", "HSE06 relaxations and searches for lower states under strain of the perfect supercell, in the DFT code, 4 runs (120 atoms): 47 to 87 s each on one H200.", "HSE06 relaxations and searches for lower states under strain, in the DFT code (121 atoms): 203 s on one H100.", "DD-r²SCAN relaxation and search for lower states of the perfect supercell, in the DFT code (120 atoms): 39 s on one H200.", "DD-r²SCAN relaxation and search for lower states, in the DFT code (121 atoms): 50 s on one H100.", "r²SCAN relaxation and search for lower states of the perfect supercell, in the DFT code (120 atoms): 177 s on 8 vCPUs (AMD EPYC).", "r²SCAN relaxation and search for lower states, in the DFT code (121 atoms): 480 s on 8 vCPUs (AMD EPYC 9755).", "r²SCAN relaxation and search for lower states of the perfect supercell, in the DFT code (240 atoms): 481 s on 16 vCPUs (AMD EPYC).", "r²SCAN relaxation and search for lower states, in the DFT code (241 atoms): 1,290 s on 16 vCPUs (AMD EPYC 9755)."]}